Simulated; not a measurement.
{"material": "P-31m BaSb₂O₆(11-20) on F-43m CdS(100)", "family": "junctions of semiconductors and insulators", "design": {"substrate": "CdS F-43m", "film": "BaSb2O6", "fit": 1}, "method": "One abrupt interface between two stoichiometric slabs in vacuum, at 0 K, with the film strained to the substrate. Indices are on the axes of each space group's standard setting. Each crystal was relaxed beforehand in r²SCAN+rVV10 in VASP. The learned potential PET-MAD ranked its faces and endings, and with D3 chose the arrangement, and but for magnetic metals and some other magnets set the film's thinning and inner displacements and each slab's far face, which DFT holds as they are. r²SCAN+rVV10 in our DFT code (PAW, 480 eV, dipole correction) relaxed up to 6 Å on each side of the interface, and the same atoms of each slab alone, for up to three pairs of endings. The values are those of the pair with the highest work of separation less the cost of its two cuts, which is the potential's less what the bare slabs gain in DFT. Band edges are those of the unstrained bulk crystals in HSE06, plus any spin–orbit shift from r²SCAN in VASP, lined up by the atoms' potentials in each slab's middle, and followed to the interface along any field there.", "check_against_measurements": {"summary": "The valence offsets were compared with published measurements on 103 pairs, whatever face was measured, and the conduction offsets on 40, many of them derived from measured gaps. They were 0.91 and 0.93 eV off (root mean square). Half of the valence offsets were within 0.38 eV, but 19 missed by over 1 eV, and the worst by 3.9 eV. Sorted afterwards, those with a face that is said to be made neutral by a partly filled plane, or with a warning of a field, did no better than predicting no change, and those with a gap of over 6 eV were about 1.2 eV off. The work and the dipole are unchecked. About a fifth of the library was added after this comparison: most of its magnets, ordered alloys and semimetals, every crystal of over 24 atoms, and those with Pr, Nd or a noble gas.", "properties": {"valence offset": {"bar": "missed, with a mean error in a change of 0.92 eV, against a bar of 0.35 and 1.76 for predicting no change", "least_change_taken_as_resolved": "0.95 eV"}, "conduction offset": {"bar": "missed, with a mean error in a change of 0.70 eV, against a bar of 0.35 and 1.42 for predicting no change", "least_change_taken_as_resolved": "0.95 eV"}}}, "known_limit": "Our DFT code often warns that a k-mesh, which is shifted off Γ, lacks the crystal's symmetry. For 107 bulk crystals with that warning, the HSE06 gaps were within 0.1 eV of VASP's. Its effect on the slabs is untested.", "warnings": ["Nothing tests how far the two crystals would react in time, or whether this interface could be grown. Other faces, endings or oxygen contents can give very different values."], "caution": "Some of these results are doubtful; see the notes after them.", "substrate": {"formula": "CdS", "space_group": "F-43m", "lattice_lengths_A": [5.862, 5.862, 5.862], "face": "(100)", "cells_in_the_ending": 2, "outer_planes_before_relaxing": "S, Cd₂ at 1.5 Å, S₂ at 2.9 Å", "on_the_relaxed_bare_face": "each element's outermost atom lies at a depth of 0.0 Å for S and 1.7 Å for Cd", "hse06_gap_eV": 2.11, "r2scan_rvv10_gap_without_spin_orbit_coupling_eV": 1.5, "spin_orbit_coupling_included": true, "bare_ionisation_energy_eV": 7.82, "bare_electron_affinity_eV": 5.71}, "film": {"formula": "BaSb2O6", "space_group": "P-31m", "lattice_lengths_A": [5.313, 5.313, 5.758], "face": "(11-20)", "cells_in_the_ending": 1, "outer_planes_before_relaxing": "O₂, O at 0.4 Å, BaSb₂ at 1.0 Å, O at 1.6 Å", "on_the_relaxed_bare_face": "each element's outermost atom lies at a depth of 0.0 Å for O, 1.1 Å for Sb and 1.1 Å for Ba", "note": "The lattice lengths are the unstrained crystal's, and the bare levels the strained film's.", "hse06_gap_eV": 4.87, "r2scan_rvv10_gap_without_spin_orbit_coupling_eV": 3.77, "spin_orbit_coupling_included": true, "bare_ionisation_energy_eV": 8.56, "bare_electron_affinity_eV": 3.69}, "fit": "2 cells of BaSb₂O₆(11-20) on 6 of CdS(100), with [0001] along [001], in 103.1 Å² and 222 atoms; the film is strained by +1.8% and −4.5% in the plane and +1.7% along its normal", "values": {"valence_offset_eV": -1.8, "conduction_offset_eV": 0.95, "work_of_separation_J_per_m2": 1.17, "shortest_distance_across_A": 2.13, "interface_dipole_eV": -1.06, "alignment": "straddling (type I), with the lower conduction edge in CdS and the higher valence edge in CdS"}, "standard_errors": {}, "definitions": {"valence_offset_eV": "The film's valence edge less the substrate's.", "conduction_offset_eV": "The film's conduction edge less the substrate's.", "work_of_separation_J_per_m2": "The energy to part the interface into two relaxed slabs, with the film still strained.", "shortest_distance_across_A": "The shortest distance between an atom of the substrate and one of the film.", "interface_dipole_eV": "How far joining raises the film's levels against the substrate's, from where a common vacuum level puts them."}, "search": ["the learned potential PET-MAD, with D3's dispersion, relaxed 32 placings of 2 pairs of endings, and has a work of separation of 1.16 J/m² for this one", "CdS(100) is made neutral by a partly filled outer plane, and ends, before relaxing and in 2 cells of its face, in S, Cd₂ at 1.5 Å, S₂ at 2.9 Å", "BaSb₂O₆ ends, before relaxing and in one cell of its face, in O₂, O at 0.4 Å, BaSb₂ at 1.0 Å, O at 1.6 Å"], "other_endings": ["in the same DFT with CdS ending in Cd, S₂ at 1.5 Å, Cd₂ at 2.9 Å, which ranks 0.29 J/m² behind: valence offset −2.44 eV, conduction offset +0.31 eV, dipole −0.10 eV and work of separation 0.58 J/m², with a bare ionisation energy of 6.21 eV for CdS and O–Cd nearest across (its joined cell's furthest atom, of Cd, moved 1.36 Å; less sure, for a rearranged joined cell and a rearranged bare slab)"], "bonding": "shortest distance across 2.13 Å (O–Cd, the film's atom first); contacts within 1.17 times their covalent radii and 0.7 Å of both atoms' shortest: O–Cd 5.8 per nm² at 2.13–2.35 Å, Sb–S 2.9 per nm² at 2.46–2.56 Å, Ba–S 1.0 per nm² at 3.22 Å", "structure": {"cell_A": [[4.145, 4.145, 0.0], [-12.435, 12.435, 0.0], [0.0, 0.0, 56.0]], "symbols": "S Cd Cd S S Cd Cd S S Cd Cd S S Cd Cd S S Cd Cd S S Cd Cd S S Cd Cd S S Cd Cd S S Cd Cd S S Cd Cd S S Cd Cd S S Cd Cd S S Cd Cd S S Cd Cd S S Cd Cd S S Cd Cd S S Cd Cd S S Cd Cd S S Cd Cd S S Cd Cd S S Cd Cd S S Cd Cd S S Cd Cd S S Cd Cd S O O O Ba Sb Sb O O O O O O Ba Sb Sb O O O O O O Ba Sb Sb O O O O O O Ba Sb Sb O O O O O O Ba Sb Sb O O O O O O Ba Sb Sb O O O O O O Ba Sb Sb O O O O O O Ba Sb Sb O O O O O O Ba Sb Sb O O O O O O Ba Sb Sb O O O O O O Ba Sb Sb O O O O O O Ba Sb Sb O O O O O O Ba Sb Sb O O O O O O Ba Sb Sb O O O", "substrate_atoms": 96, "positions_from_the_learned_potential_A": [[1.97, 4.14, 6.79], [2.1, 2.54, 8.55], [2.1, 5.75, 8.54], [0.01, 2.07, 9.95], [0.02, 6.22, 9.95], [-12.42, 12.43, 11.43], [-0.02, 4.15, 11.42], [2.07, 4.15, 12.88], [-2.07, 4.15, 12.88], [-2.07, 6.22, 14.35], [-2.07, 2.07, 14.35], [-0.0, 2.07, 15.81], [-0.0, 6.22, 15.81], [-4.15, 4.15, 17.28], [-0.0, 4.15, 17.28], [2.07, 4.15, 18.74], [-2.07, 4.15, 18.74], [2.07, 2.07, 20.21], [-2.07, 2.07, 20.21], [-0.0, 2.07, 21.67], [-0.0, 6.22, 21.67], [-4.15, 4.15, 23.14], [-0.0, 4.15, 23.14], [2.07, 4.15, 24.61], [-2.07, 4.15, 24.61], [-2.22, 6.21, 26.12], [2.03, 6.22, 26.06], [0.12, 2.17, 27.24], [-0.08, 5.99, 27.43], [-0.01, 0.23, 28.79], [0.29, 3.96, 29.03], [-1.74, 2.61, 29.94], [-2.17, 8.28, 6.79], [-2.05, 6.68, 8.55], [-2.04, 9.89, 8.54], [-4.14, 6.21, 9.95], [-4.13, 10.37, 9.95], [-4.13, 4.14, 11.43], [-4.17, 8.29, 11.42], [-2.07, 8.29, 12.88], [-6.22, 8.29, 12.88], [-6.22, 10.36, 14.35], [-6.22, 6.22, 14.35], [-4.15, 6.22, 15.81], [-4.15, 10.36, 15.81], [-8.29, 8.29, 17.28], [-4.15, 8.29, 17.28], [-2.07, 8.29, 18.74], [-6.22, 8.29, 18.74], [-2.07, 6.22, 20.21], [-6.22, 6.22, 20.21], [-4.15, 6.22, 21.67], [-4.15, 10.36, 21.67], [-8.29, 8.29, 23.14], [-4.15, 8.29, 23.14], [-2.07, 8.29, 24.61], [-6.22, 8.29, 24.61], [-6.3, 10.35, 26.1], [-6.13, 6.2, 26.17], [-4.13, 6.1, 27.88], [-4.17, 10.32, 27.49], [0.21, 7.85, 29.06], [-4.33, 8.36, 29.15], [-6.57, 8.64, 30.28], [-6.32, 12.43, 6.79], [-6.19, 10.83, 8.55], [-6.19, 14.04, 8.54], [-8.28, 10.36, 9.95], [-8.27, 14.51, 9.95], [-8.27, 8.29, 11.43], [-8.31, 12.44, 11.42], [-6.22, 12.44, 12.88], [-10.36, 12.44, 12.88], [-10.36, 14.51, 14.35], [-10.36, 10.36, 14.35], [-8.29, 10.36, 15.81], [-8.29, 14.51, 15.81], [-8.29, 16.58, 17.28], [-8.29, 12.44, 17.28], [-6.22, 12.44, 18.74], [-10.36, 12.44, 18.74], [-6.22, 10.36, 20.21], [-10.36, 10.36, 20.21], [-8.29, 10.36, 21.67], [-8.29, 14.51, 21.67], [-8.29, 16.58, 23.14], [-8.29, 12.44, 23.14], [-6.22, 12.44, 24.61], [-10.36, 12.44, 24.61], [-10.22, 14.5, 25.94], [-10.23, 10.37, 26.04], [-8.32, 10.58, 27.67], [-8.22, 14.71, 27.37], [-4.48, 12.47, 28.83], [-8.51, 12.89, 28.98], [-10.54, 12.78, 30.4], [-8.28, 8.56, 49.21], [-4.27, 4.56, 49.21], [-5.87, 6.97, 48.48], [-1.91, 4.71, 48.11], [-1.53, 9.17, 48.11], [-3.67, 11.31, 48.11], [-3.52, 9.32, 48.14], [-1.83, 7.43, 47.09], [-5.41, 11.01, 47.09], [-4.96, 5.52, 46.34], [-7.32, 7.88, 46.34], [-3.13, 3.49, 46.09], [-4.78, 8.05, 45.72], [-4.92, 12.0, 45.41], [-0.83, 7.92, 45.41], [-0.6, 6.02, 44.86], [-4.85, 10.34, 44.35], [-2.5, 7.99, 44.35], [-8.16, 8.56, 43.76], [-4.28, 4.69, 43.76], [-6.21, 6.63, 43.35], [-1.82, 4.79, 42.7], [-1.8, 8.91, 42.71], [-3.92, 11.03, 42.71], [-3.66, 9.17, 42.06], [-1.71, 7.23, 41.65], [-5.59, 11.11, 41.65], [-5.05, 5.45, 41.06], [-7.38, 7.8, 41.06], [-3.1, 3.52, 40.65], [-4.93, 7.9, 40.0], [-4.91, 12.02, 40.0], [-0.81, 7.92, 40.0], [-0.55, 6.06, 39.36], [-4.82, 10.34, 38.95], [-2.49, 8.0, 38.95], [-8.16, 8.56, 38.35], [-4.28, 4.69, 38.36], [-6.21, 6.63, 37.94], [-1.82, 4.79, 37.3], [-1.8, 8.91, 37.3], [-3.92, 11.03, 37.3], [-3.66, 9.17, 36.66], [-1.7, 7.25, 36.23], [-5.55, 11.1, 36.15], [-5.07, 5.49, 35.63], [-7.33, 7.84, 35.71], [-3.05, 3.56, 35.25], [-4.99, 8.08, 34.58], [-4.81, 12.12, 34.57], [-0.76, 7.95, 34.62], [-0.49, 6.1, 34.01], [-4.68, 10.52, 33.37], [-2.47, 7.91, 33.49], [-7.85, 8.72, 33.08], [-4.25, 4.7, 32.95], [-6.07, 6.6, 32.53], [-7.77, 11.26, 31.94], [-1.81, 8.9, 31.93], [-3.72, 11.34, 31.77], [-3.46, 9.42, 30.99], [-1.34, 7.65, 30.6], [-5.3, 11.68, 30.74], [-2.06, 2.35, 49.21], [-10.49, 10.78, 49.21], [0.35, 0.75, 48.48], [-8.13, 10.93, 48.11], [-7.75, 15.39, 48.11], [2.55, 5.09, 48.11], [2.7, 3.1, 48.14], [-8.05, 13.65, 47.09], [0.81, 4.79, 47.09], [-11.18, 11.74, 46.34], [-1.1, 1.66, 46.34], [-9.35, 9.71, 46.09], [1.44, 1.84, 45.72], [1.3, 5.79, 45.41], [-7.05, 14.14, 45.41], [-6.82, 12.24, 44.86], [1.37, 4.12, 44.35], [-8.72, 14.21, 44.35], [-1.94, 2.34, 43.76], [-10.49, 10.91, 43.76], [0.01, 0.41, 43.35], [-8.04, 11.0, 42.7], [-8.02, 15.13, 42.71], [2.3, 4.81, 42.71], [2.56, 2.95, 42.06], [-7.93, 13.45, 41.65], [0.62, 4.89, 41.65], [-11.27, 11.67, 41.06], [-1.17, 1.58, 41.06], [-9.32, 9.74, 40.65], [1.28, 1.68, 40.0], [1.3, 5.8, 40.0], [-7.03, 14.14, 40.0], [-6.77, 12.28, 39.36], [1.4, 4.12, 38.95], [-8.7, 14.22, 38.95], [-1.94, 2.34, 38.35], [-10.49, 10.91, 38.36], [0.01, 0.41, 37.94], [-8.04, 11.0, 37.3], [-8.02, 15.13, 37.3], [2.3, 4.81, 37.3], [2.56, 2.95, 36.66], [-7.94, 13.5, 36.15], [0.64, 4.92, 36.22], [-11.23, 11.73, 35.69], [-1.1, 1.6, 35.68], [-9.29, 9.8, 35.28], [1.4, 1.68, 34.5], [1.4, 5.82, 34.6], [-6.97, 14.27, 34.54], [-6.64, 12.42, 33.89], [1.46, 4.18, 33.49], [-8.57, 14.35, 33.34], [-1.93, 2.46, 32.98], [-10.34, 11.15, 33.02], [-0.09, 0.49, 32.58], [-1.72, 4.94, 32.14], [-7.76, 15.33, 31.72], [2.27, 4.99, 31.77], [2.98, 3.46, 30.62], [-7.45, 13.7, 30.76], [0.53, 4.73, 31.0]], "relaxed_positions_A": [[1.97, 4.14, 6.79], [2.1, 2.54, 8.55], [2.1, 5.75, 8.54], [0.01, 2.07, 9.95], [0.02, 6.22, 9.95], [-12.42, 12.43, 11.43], [-0.02, 4.15, 11.42], [2.07, 4.15, 12.88], [-2.07, 4.15, 12.88], [-2.07, 6.22, 14.35], [-2.07, 2.07, 14.35], [0.0, 2.07, 15.81], [0.0, 6.22, 15.81], [-4.15, 4.15, 17.28], [0.0, 4.15, 17.28], [2.07, 4.15, 18.74], [-2.07, 4.15, 18.74], [2.07, 2.07, 20.21], [-2.07, 2.07, 20.21], [0.0, 2.07, 21.67], [0.0, 6.22, 21.67], [-4.15, 4.15, 23.14], [0.0, 4.15, 23.14], [2.07, 4.15, 24.61], [-2.07, 4.15, 24.61], [-2.22, 6.21, 26.11], [2.03, 6.22, 26.05], [0.13, 2.18, 27.24], [-0.08, 5.99, 27.43], [-0.03, 0.24, 28.79], [0.28, 3.96, 29.03], [-1.74, 2.6, 29.94], [-2.17, 8.28, 6.79], [-2.05, 6.68, 8.55], [-2.04, 9.89, 8.54], [-4.14, 6.21, 9.95], [-4.13, 10.37, 9.95], [-4.13, 4.14, 11.43], [-4.17, 8.29, 11.42], [-2.07, 8.29, 12.88], [-6.22, 8.29, 12.88], [-6.22, 10.36, 14.35], [-6.22, 6.22, 14.35], [-4.15, 6.22, 15.81], [-4.15, 10.36, 15.81], [-8.29, 8.29, 17.28], [-4.15, 8.29, 17.28], [-2.07, 8.29, 18.74], [-6.22, 8.29, 18.74], [-2.07, 6.22, 20.21], [-6.22, 6.22, 20.21], [-4.15, 6.22, 21.67], [-4.15, 10.36, 21.67], [-8.29, 8.29, 23.14], [-4.15, 8.29, 23.14], [-2.07, 8.29, 24.61], [-6.22, 8.29, 24.61], [-6.29, 10.35, 26.1], [-6.14, 6.21, 26.16], [-4.12, 6.09, 27.89], [-4.17, 10.31, 27.5], [0.21, 7.84, 29.07], [-4.32, 8.36, 29.16], [-6.56, 8.63, 30.27], [-6.32, 12.43, 6.79], [-6.19, 10.83, 8.55], [-6.19, 14.04, 8.54], [-8.28, 10.36, 9.95], [-8.27, 14.51, 9.95], [-8.27, 8.29, 11.43], [-8.31, 12.44, 11.42], [-6.22, 12.44, 12.88], [-10.36, 12.44, 12.88], [-10.36, 14.51, 14.35], [-10.36, 10.36, 14.35], [-8.29, 10.36, 15.81], [-8.29, 14.51, 15.81], [-8.29, 16.58, 17.28], [-8.29, 12.44, 17.28], [-6.22, 12.44, 18.74], [-10.36, 12.44, 18.74], [-6.22, 10.36, 20.21], [-10.36, 10.36, 20.21], [-8.29, 10.36, 21.67], [-8.29, 14.51, 21.67], [-8.29, 16.58, 23.14], [-8.29, 12.44, 23.14], [-6.22, 12.44, 24.61], [-10.36, 12.44, 24.61], [-10.22, 14.5, 25.93], [-10.24, 10.38, 26.04], [-8.32, 10.58, 27.67], [-8.22, 14.71, 27.38], [-4.48, 12.47, 28.83], [-8.5, 12.89, 28.99], [-10.55, 12.78, 30.4], [-8.27, 8.57, 49.19], [-4.26, 4.57, 49.19], [-5.86, 6.97, 48.46], [-1.9, 4.72, 48.1], [-1.53, 9.18, 48.1], [-3.66, 11.31, 48.1], [-3.51, 9.32, 48.13], [-1.82, 7.43, 47.08], [-5.4, 11.01, 47.08], [-4.96, 5.53, 46.33], [-7.31, 7.88, 46.33], [-3.12, 3.5, 46.07], [-4.77, 8.06, 45.71], [-4.91, 12.01, 45.39], [-0.82, 7.92, 45.39], [-0.59, 6.03, 44.85], [-4.84, 10.34, 44.33], [-2.49, 7.99, 44.33], [-8.15, 8.57, 43.74], [-4.27, 4.7, 43.75], [-6.2, 6.63, 43.33], [-1.82, 4.79, 42.69], [-1.8, 8.92, 42.69], [-3.91, 11.03, 42.69], [-3.65, 9.18, 42.05], [-1.7, 7.24, 41.64], [-5.59, 11.11, 41.63], [-5.04, 5.46, 41.04], [-7.38, 7.81, 41.04], [-3.09, 3.52, 40.63], [-4.93, 7.9, 39.99], [-4.91, 12.03, 39.99], [-0.8, 7.92, 39.99], [-0.54, 6.07, 39.34], [-4.81, 10.35, 38.94], [-2.48, 8.01, 38.93], [-8.15, 8.57, 38.34], [-4.27, 4.7, 38.34], [-6.2, 6.63, 37.93], [-1.82, 4.79, 37.28], [-1.8, 8.92, 37.28], [-3.91, 11.03, 37.28], [-3.65, 9.18, 36.64], [-1.69, 7.26, 36.22], [-5.54, 11.1, 36.15], [-5.06, 5.49, 35.62], [-7.33, 7.85, 35.7], [-3.05, 3.56, 35.24], [-4.99, 8.08, 34.56], [-4.81, 12.13, 34.57], [-0.75, 7.95, 34.62], [-0.49, 6.1, 34.02], [-4.68, 10.52, 33.38], [-2.47, 7.91, 33.49], [-7.85, 8.72, 33.08], [-4.26, 4.7, 32.95], [-6.07, 6.61, 32.52], [-7.76, 11.25, 31.94], [-1.82, 8.9, 31.94], [-3.73, 11.33, 31.78], [-3.48, 9.41, 31.02], [-1.35, 7.66, 30.6], [-5.3, 11.68, 30.75], [-2.05, 2.35, 49.19], [-10.48, 10.78, 49.19], [0.36, 0.76, 48.46], [-8.12, 10.93, 48.1], [-7.74, 15.39, 48.1], [2.56, 5.09, 48.1], [2.7, 3.1, 48.13], [-8.04, 13.65, 47.08], [0.81, 4.79, 47.08], [-11.17, 11.75, 46.33], [-1.09, 1.66, 46.33], [-9.34, 9.71, 46.07], [1.44, 1.84, 45.71], [1.3, 5.79, 45.39], [-7.04, 14.14, 45.39], [-6.81, 12.25, 44.85], [1.38, 4.12, 44.33], [-8.71, 14.21, 44.33], [-1.93, 2.35, 43.74], [-10.49, 10.92, 43.75], [0.01, 0.41, 43.33], [-8.03, 11.01, 42.69], [-8.01, 15.14, 42.69], [2.31, 4.82, 42.69], [2.57, 2.96, 42.05], [-7.92, 13.46, 41.64], [0.63, 4.9, 41.63], [-11.26, 11.68, 41.04], [-1.16, 1.59, 41.04], [-9.31, 9.74, 40.63], [1.29, 1.68, 39.99], [1.31, 5.81, 39.99], [-7.02, 14.14, 39.99], [-6.76, 12.28, 39.34], [1.4, 4.13, 38.94], [-8.7, 14.22, 38.93], [-1.93, 2.35, 38.34], [-10.49, 10.92, 38.34], [0.01, 0.41, 37.93], [-8.03, 11.01, 37.28], [-8.01, 15.14, 37.28], [2.31, 4.82, 37.28], [2.57, 2.96, 36.64], [-7.93, 13.5, 36.15], [0.65, 4.93, 36.22], [-11.23, 11.73, 35.67], [-1.11, 1.61, 35.67], [-9.28, 9.8, 35.27], [1.41, 1.68, 34.48], [1.39, 5.82, 34.59], [-6.97, 14.27, 34.53], [-6.64, 12.41, 33.89], [1.46, 4.18, 33.5], [-8.57, 14.35, 33.34], [-1.94, 2.45, 32.97], [-10.34, 11.14, 33.02], [-0.1, 0.48, 32.6], [-1.73, 4.95, 32.15], [-7.76, 15.33, 31.73], [2.26, 4.97, 31.79], [2.99, 3.46, 30.63], [-7.45, 13.7, 30.78], [0.53, 4.71, 31.01]], "largest_force_eV_per_A": 0.024}, "notes_on_the_results": {"warnings": ["CdS's bare levels, and so the dipole, are those of its partly filled plane, and may be far from a real surface's. So may the line-up, where the crystals hardly bond.", "The joined cell has rearranged, moving an atom of S in CdS by 1.7 Å, and another search could end elsewhere."]}, "run_times": ["structure search with the learned potential PET-MAD and D3 (222 atoms): 526 s on 16 vCPUs (AMD EPYC).", "r²SCAN+rVV10 potentials and edges of a bulk crystal in our DFT code, 2 runs (2 to 9 atoms): 5 to 13 s each on 16 vCPUs (AMD EPYC, Intel Xeon).", "HSE06 band edges of a bulk crystal in our DFT code, 2 runs (2 to 9 atoms): 7 to 8 s each on 16 vCPUs (AMD EPYC, Intel Xeon).", "r²SCAN+rVV10 relaxation of a slab in our DFT code, 5 runs (96 to 222 atoms): 73 to 1,851 s each on 16 vCPUs (AMD EPYC).", "r²SCAN+rVV10 single point of a slab in our DFT code, 5 runs (96 to 222 atoms): 79 to 603 s each on 16 vCPUs (AMD EPYC, Intel Xeon)."]}